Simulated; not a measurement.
{"series": "added HBr (1/6 for each (1×1) cell), on bare (10-10) faces of the class: nitride", "what_changes": "the material, and with it the slab's cell and thickness", "about": "These values are gathered from the members' own records, and the series may have further members that aren't given here. A pair of members is compared in the methods that have both. The methods disagree on it if two put it in opposite orders, each by more than any stated margin, and it's otherwise too close to tell if one is within that margin. Signs are counted likewise. A percentage is null where the mean size is within the margin. Agreement between methods doesn't show that they're right.", "quantities": [{"quantity": "the mean energy of HBr(g) → HBr(surface, split or whole), in eV", "methods_and_checks": ["r²SCAN+rVV10, on the lowest structures that a search on learned potentials and DFT's relaxations found. A mean or a change counts from the starting surface. RPBE, rev-vdW-DF2 and HSE06 are single points on the r²SCAN+rVV10 structures and lattice, and of those only rev-vdW-DF2 has dispersion. The cell keeps the untreated lattice, so a modified layer can be strained. Energies have no zero-point, thermal or spin–orbit terms, and none is a barrier. These values haven't been checked against measurements."], "members": [{"member": "bare AlN(10-10), at 1.1 per nm²", "note": "The added atoms lie on the surface, and break none of its back bonds. Still whole: 0 of the 1 HBr.", "r²SCAN+rVV10": -3.52, "RPBE": -2.86, "rev-vdW-DF2": -3.24, "HSE06": -3.28}, {"member": "bare GaN(10-10), at 1.0 per nm²", "note": "The added atoms lie on the surface, and break none of its back bonds. Still whole: 0 of the 1 HBr.", "r²SCAN+rVV10": -3.29, "RPBE": -2.6, "rev-vdW-DF2": -3.0, "HSE06": -3.06}], "agreement": {"margin": 0.03, "all methods": {"on_each_member's_sign": {"agree": 2, "disagree": 0}, "on_each_pair's_order": {"agree": 1, "disagree": 0}}, "RPBE against r²SCAN+rVV10": {"on_each_member's_sign": {"agree": 2, "disagree": 0}, "on_each_pair's_order": {"agree": 1, "disagree": 0}, "mean_difference": 0.675, "mean_absolute_difference_as_percent_of_the_mean_size": 19.8, "mean_absolute_difference_in_changes_between_members_as_percent_of_their_mean_size": 13.0}, "rev-vdW-DF2 against r²SCAN+rVV10": {"on_each_member's_sign": {"agree": 2, "disagree": 0}, "on_each_pair's_order": {"agree": 1, "disagree": 0}, "mean_difference": 0.285, "mean_absolute_difference_as_percent_of_the_mean_size": 8.4, "mean_absolute_difference_in_changes_between_members_as_percent_of_their_mean_size": 4.3}, "HSE06 against r²SCAN+rVV10": {"on_each_member's_sign": {"agree": 2, "disagree": 0}, "on_each_pair's_order": {"agree": 1, "disagree": 0}, "mean_difference": 0.235, "mean_absolute_difference_as_percent_of_the_mean_size": 6.9, "mean_absolute_difference_in_changes_between_members_as_percent_of_their_mean_size": 4.3}}}, {"quantity": "the rise of the vacuum level over the slab's inside, in eV", "methods_and_checks": ["r²SCAN+rVV10, on the lowest structures that a search on learned potentials and DFT's relaxations found. A mean or a change counts from the starting surface. RPBE, rev-vdW-DF2 and HSE06 are single points on the r²SCAN+rVV10 structures and lattice, and of those only rev-vdW-DF2 has dispersion. The cell keeps the untreated lattice, so a modified layer can be strained. Energies have no zero-point, thermal or spin–orbit terms, and none is a barrier. These values haven't been checked against measurements."], "members": [{"member": "bare AlN(10-10), at 1.1 per nm²", "r²SCAN+rVV10": 0.6, "RPBE": 0.59, "rev-vdW-DF2": 0.55, "HSE06": 0.64}, {"member": "bare GaN(10-10), at 1.0 per nm²", "r²SCAN+rVV10": 0.44, "RPBE": 0.45, "rev-vdW-DF2": 0.4, "HSE06": 0.49}], "agreement": {"margin": 0.03, "all methods": {"on_each_member's_sign": {"agree": 2, "disagree": 0}, "on_each_pair's_order": {"agree": 1, "disagree": 0}}, "RPBE against r²SCAN+rVV10": {"on_each_member's_sign": {"agree": 2, "disagree": 0}, "on_each_pair's_order": {"agree": 1, "disagree": 0}, "mean_difference": 0.0, "mean_absolute_difference_as_percent_of_the_mean_size": 1.9, "mean_absolute_difference_in_changes_between_members_as_percent_of_their_mean_size": 12.5}, "rev-vdW-DF2 against r²SCAN+rVV10": {"on_each_member's_sign": {"agree": 2, "disagree": 0}, "on_each_pair's_order": {"agree": 1, "disagree": 0}, "mean_difference": -0.045, "mean_absolute_difference_as_percent_of_the_mean_size": 8.7, "mean_absolute_difference_in_changes_between_members_as_percent_of_their_mean_size": 6.2}, "HSE06 against r²SCAN+rVV10": {"on_each_member's_sign": {"agree": 2, "disagree": 0}, "on_each_pair's_order": {"agree": 1, "disagree": 0}, "mean_difference": 0.045, "mean_absolute_difference_as_percent_of_the_mean_size": 8.7, "mean_absolute_difference_in_changes_between_members_as_percent_of_their_mean_size": 6.2}}}]}